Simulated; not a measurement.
{"series": "Adsorption of SiH3(NSi2H6) on H-ended Si", "what_changes": "the face", "about": "These values are gathered from the members' own records, and the series may have further members that aren't given here. A pair of members is compared in the methods that have both. The methods disagree on it if two put it in opposite orders, each by more than any stated margin, and it's otherwise too close to tell if one is within that margin. Signs are counted likewise. A percentage is null where the mean size is within the margin. Agreement between methods doesn't show that they're right.", "quantities": [{"quantity": "adsorption energy, in eV", "methods_and_checks": ["Plane-wave PAW DFT, with one adsorbate in a periodic slab's cell. A learned potential proposed the poses, r²SCAN+rVV10 relaxed the best, and the other functionals took its lowest structure, which they relaxed again on metals and left as it was elsewhere, so another form may be lower in them. Each value is for the lowest structure found in which the adsorbate stays whole, counted from the clean slab and the free adsorbate, and is negative for binding. A member that reacted in every start, or in effect in its lowest structure, is missing. Reactions weren't searched for and no barrier was calculated, so a member with no remark on a lower product may be only metastable too. Members can also differ in their cell, as each one's coverage shows, and unlike surfaces in their slab's thickness and in how fully they're ended."], "members": [{"member": "Si(100)-(2×1), with one H on each dimer atom", "note": "0.8 per nm²; no bond to the surface; its class is unchecked against measurements", "r²SCAN+rVV10": -0.42, "rev-vdW-DF2": -0.44, "RPBE-D3": -0.4, "HSE06-D3": -0.64, "ωB97M-V": -0.58}, {"member": "Si(110), with one H on each top Si atom", "note": "0.8 per nm²; no bond to the surface; its class is unchecked against measurements", "r²SCAN+rVV10": -0.36, "rev-vdW-DF2": -0.39, "RPBE-D3": -0.38, "HSE06-D3": -0.55, "ωB97M-V": -0.48}, {"member": "Si(111), with one H on each top Si atom", "note": "0.9 per nm²; no bond to the surface; its class is unchecked against measurements", "r²SCAN+rVV10": -0.32, "rev-vdW-DF2": -0.36, "RPBE-D3": -0.36, "HSE06-D3": -0.54, "ωB97M-V": -0.45}], "agreement": {"margin": 0.05, "all methods": {"on_each_member's_sign": {"agree": 3, "disagree": 0}, "on_each_pair's_order": {"agree": 0, "disagree": 0, "too_close_to_tell": 3}}, "rev-vdW-DF2 against r²SCAN+rVV10": {"on_each_member's_sign": {"agree": 3, "disagree": 0}, "on_each_pair's_order": {"agree": 1, "disagree": 0, "too_close_to_tell": 2}, "mean_difference": -0.03, "mean_absolute_difference_as_percent_of_the_mean_size": 8.2, "mean_absolute_difference_in_changes_between_members_as_percent_of_their_mean_size": 20.0}, "RPBE-D3 against r²SCAN+rVV10": {"on_each_member's_sign": {"agree": 3, "disagree": 0}, "on_each_pair's_order": {"agree": 0, "disagree": 0, "too_close_to_tell": 3}, "mean_difference": -0.0133, "mean_absolute_difference_as_percent_of_the_mean_size": 7.3, "mean_absolute_difference_in_changes_between_members_as_percent_of_their_mean_size": 60.0}, "HSE06-D3 against r²SCAN+rVV10": {"on_each_member's_sign": {"agree": 3, "disagree": 0}, "on_each_pair's_order": {"agree": 2, "disagree": 0, "too_close_to_tell": 1}, "mean_difference": -0.21, "mean_absolute_difference_as_percent_of_the_mean_size": 57.3, "mean_absolute_difference_in_changes_between_members_as_percent_of_their_mean_size": 30.0}, "ωB97M-V against r²SCAN+rVV10": {"on_each_member's_sign": {"agree": 3, "disagree": 0}, "on_each_pair's_order": {"agree": 2, "disagree": 0, "too_close_to_tell": 1}, "mean_difference": -0.137, "mean_absolute_difference_as_percent_of_the_mean_size": 37.3, "mean_absolute_difference_in_changes_between_members_as_percent_of_their_mean_size": 40.0}}}]}